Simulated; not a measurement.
{"material": "F-43m LiZnP(110) on Fm-3m SrF₂(110)", "family": "junctions of semiconductors and insulators", "design": {"substrate": "SrF2", "film": "LiZnP", "fit": 1}, "method": "One abrupt interface between two stoichiometric slabs in vacuum, at 0 K, with the film strained to the substrate. Indices are on the axes of each space group's standard setting. Each crystal was relaxed beforehand in r²SCAN+rVV10 in VASP. The learned potential PET-MAD ranked its faces and endings, and with D3 chose the arrangement, and but for magnetic metals and some other magnets set the film's thinning and inner displacements and each slab's far face, which DFT holds as they are. r²SCAN+rVV10 in our DFT code (PAW, 480 eV, dipole correction) relaxed up to 6 Å on each side of the interface, and the same atoms of each slab alone, for up to three pairs of endings. The values are those of the pair with the highest work of separation less the cost of its two cuts, which is the potential's less what the bare slabs gain in DFT. Band edges are those of the unstrained bulk crystals in HSE06, plus any spin–orbit shift from r²SCAN in VASP, lined up by the atoms' potentials in each slab's middle, and followed to the interface along any field there.", "check_against_measurements": {"summary": "The valence offsets were compared with published measurements on 103 pairs, whatever face was measured, and the conduction offsets on 40, many of them derived from measured gaps. They were 0.91 and 0.93 eV off (root mean square). Half of the valence offsets were within 0.38 eV, but 19 missed by over 1 eV, and the worst by 3.9 eV. Sorted afterwards, those with a face that is said to be made neutral by a partly filled plane, or with a warning of a field, did no better than predicting no change, and those with a gap of over 6 eV were about 1.2 eV off. The work and the dipole are unchecked. About a fifth of the library was added after this comparison: most of its magnets, ordered alloys and semimetals, every crystal of over 24 atoms, and those with Pr, Nd or a noble gas.", "properties": {"valence offset": {"bar": "missed, with a mean error in a change of 0.92 eV, against a bar of 0.35 and 1.76 for predicting no change", "least_change_taken_as_resolved": "0.95 eV"}, "conduction offset": {"bar": "missed, with a mean error in a change of 0.70 eV, against a bar of 0.35 and 1.42 for predicting no change", "least_change_taken_as_resolved": "0.95 eV"}}}, "known_limit": "Our DFT code often warns that a k-mesh, which is shifted off Γ, lacks the crystal's symmetry. For 107 bulk crystals with that warning, the HSE06 gaps were within 0.1 eV of VASP's. Its effect on the slabs is untested.", "warnings": ["Nothing tests how far the two crystals would react in time, or whether this interface could be grown. Other faces, endings or oxygen contents can give very different values."], "caution": "Some of these results are doubtful; see the notes after them.", "substrate": {"formula": "SrF2", "space_group": "Fm-3m", "lattice_lengths_A": [5.774, 5.774, 5.774], "face": "(110)", "cells_in_the_ending": 1, "outer_planes_before_relaxing": "SrF₂, SrF₂ at 2.0 Å", "on_the_relaxed_bare_face": "each element's outermost atom lies at a depth of 0.0 Å for F and 0.1 Å for Sr", "hse06_gap_eV": 9.07, "r2scan_rvv10_gap_without_spin_orbit_coupling_eV": 7.5, "spin_orbit_coupling_included": true, "bare_ionisation_energy_eV": 8.58, "bare_electron_affinity_eV": -0.49}, "film": {"formula": "LiZnP", "space_group": "F-43m", "lattice_lengths_A": [5.689, 5.689, 5.689], "face": "(110)", "cells_in_the_ending": 1, "outer_planes_before_relaxing": "LiZnP, LiZnP at 2.0 Å", "on_the_relaxed_bare_face": "each element's outermost atom lies at a depth of 0.0 Å for Li, 0.2 Å for P and 0.7 Å for Zn", "note": "The lattice lengths are the unstrained crystal's, and the bare levels the strained film's.", "hse06_gap_eV": 1.85, "r2scan_rvv10_gap_without_spin_orbit_coupling_eV": 1.52, "spin_orbit_coupling_included": true, "bare_ionisation_energy_eV": 4.48, "bare_electron_affinity_eV": 2.63}, "fit": "1 cell of LiZnP(110) on 1 of SrF₂(110), with [1-10] along [1-10], in 23.6 Å² and 60 atoms; the film is strained by +1.5% and +1.5% in the plane and −0.5% along its normal", "values": {"valence_offset_eV": 6.52, "conduction_offset_eV": -0.69, "work_of_separation_J_per_m2": 1.02, "shortest_distance_across_A": 1.9, "interface_dipole_eV": 2.42, "alignment": "straddling (type I), with the lower conduction edge in LiZnP and the higher valence edge in LiZnP"}, "standard_errors": {}, "definitions": {"valence_offset_eV": "The film's valence edge less the substrate's.", "conduction_offset_eV": "The film's conduction edge less the substrate's.", "work_of_separation_J_per_m2": "The energy to part the interface into two relaxed slabs, with the film still strained.", "shortest_distance_across_A": "The shortest distance between an atom of the substrate and one of the film.", "interface_dipole_eV": "How far joining raises the film's levels against the substrate's, from where a common vacuum level puts them."}, "search": ["the learned potential PET-MAD, with D3's dispersion, relaxed 32 placings, and has a work of separation of 1.18 J/m² for this one", "SrF₂ ends, before relaxing and in one cell of its face, in SrF₂, SrF₂ at 2.0 Å", "LiZnP ends, before relaxing and in one cell of its face, in LiZnP, LiZnP at 2.0 Å"], "other_endings": [], "bonding": "shortest distance across 1.90 Å (Li–F, the film's atom first); contacts within 1.17 times their covalent radii and 0.7 Å of both atoms' shortest: Li–F 8.5 per nm² at 1.90–1.93 Å, P–Sr 4.2 per nm² at 3.09 Å", "structure": {"cell_A": [[4.083, 0.0, 0.0], [0.0, 5.774, 0.0], [0.0, 0.0, 53.76]], "symbols": "Sr F F Sr F F Sr F F Sr F F Sr F F Sr F F Sr F F Sr F F Sr F F Li Zn P Li Zn P Li Zn P Li Zn P Li Zn P Li Zn P Li Zn P Li Zn P Li Zn P Li Zn P Li Zn P", "substrate_atoms": 27, "positions_from_the_learned_potential_A": [[4.08, 5.77, 7.46], [2.04, 1.35, 7.34], [2.04, 4.42, 7.33], [2.04, 2.89, 9.29], [0.0, 4.33, 9.37], [0.0, 1.45, 9.38], [4.08, 0.0, 11.41], [2.04, 1.45, 11.38], [2.04, 4.33, 11.38], [2.04, 2.89, 13.43], [0.0, 4.33, 13.43], [0.0, 1.44, 13.43], [0.0, 0.0, 15.48], [2.04, 1.44, 15.48], [2.04, 4.33, 15.48], [2.04, 2.89, 17.52], [0.0, 4.33, 17.52], [0.0, 1.44, 17.52], [4.08, 0.0, 19.53], [2.04, 1.44, 19.58], [2.04, 4.33, 19.6], [2.04, 2.87, 21.59], [4.08, 4.31, 21.66], [0.0, 1.42, 21.61], [0.0, 5.76, 23.61], [2.04, 1.39, 23.55], [2.04, 4.23, 23.88], [2.04, 3.02, 46.43], [2.04, 0.44, 45.82], [4.08, 1.54, 46.25], [4.08, 0.03, 44.18], [4.08, 2.94, 44.27], [2.04, 4.39, 44.29], [2.04, 2.97, 42.25], [2.04, 0.11, 42.24], [4.08, 1.54, 42.24], [4.08, 0.09, 40.26], [4.08, 2.98, 40.26], [2.04, 4.42, 40.26], [2.04, 2.97, 38.26], [2.04, 0.1, 38.26], [4.08, 1.54, 38.26], [4.08, 0.09, 36.26], [4.08, 2.98, 36.26], [2.04, 4.42, 36.26], [2.04, 2.97, 34.26], [2.04, 0.1, 34.25], [4.08, 1.54, 34.26], [4.08, 0.09, 32.25], [4.08, 2.98, 32.25], [2.04, 4.42, 32.26], [2.04, 2.97, 30.25], [2.04, 0.1, 30.25], [4.08, 1.55, 30.28], [4.08, 0.02, 28.34], [4.08, 3.0, 28.21], [2.04, 4.39, 28.25], [2.04, 2.67, 24.93], [2.04, 0.46, 26.77], [4.08, 1.55, 26.29]], "relaxed_positions_A": [[4.08, 5.77, 7.46], [2.04, 1.35, 7.34], [2.04, 4.42, 7.33], [2.04, 2.89, 9.29], [0.0, 4.33, 9.37], [0.0, 1.45, 9.38], [4.08, 0.0, 11.41], [2.04, 1.45, 11.38], [2.04, 4.33, 11.38], [2.04, 2.89, 13.43], [0.0, 4.33, 13.43], [0.0, 1.44, 13.43], [0.0, 0.0, 15.48], [2.04, 1.44, 15.48], [2.04, 4.33, 15.48], [2.04, 2.89, 17.52], [0.0, 4.33, 17.52], [0.0, 1.44, 17.52], [4.08, -0.01, 19.56], [2.04, 1.43, 19.54], [2.04, 4.32, 19.56], [2.04, 2.85, 21.59], [4.08, 4.3, 21.61], [-0.0, 1.41, 21.58], [-0.0, 5.72, 23.64], [2.04, 1.33, 23.49], [2.04, 4.19, 23.77], [2.04, 3.12, 46.41], [2.04, 0.55, 45.8], [4.08, 1.64, 46.22], [4.08, 0.13, 44.15], [4.08, 3.04, 44.25], [2.04, 4.49, 44.26], [2.04, 3.08, 42.23], [2.04, 0.21, 42.22], [4.08, 1.65, 42.21], [4.08, 0.19, 40.24], [4.08, 3.09, 40.23], [2.04, 4.53, 40.24], [2.04, 3.08, 38.23], [2.04, 0.2, 38.23], [4.08, 1.64, 38.24], [4.08, 0.19, 36.23], [4.08, 3.09, 36.23], [2.04, 4.53, 36.23], [2.04, 3.08, 34.23], [2.04, 0.2, 34.23], [4.08, 1.64, 34.23], [4.08, 0.19, 32.23], [4.08, 3.09, 32.23], [2.04, 4.53, 32.23], [2.04, 3.08, 30.23], [2.04, 0.2, 30.23], [4.08, 1.65, 30.23], [4.08, 0.12, 28.32], [4.08, 3.09, 28.18], [2.04, 4.49, 28.2], [2.04, 2.66, 24.9], [2.04, 0.55, 26.74], [4.08, 1.65, 26.23]], "largest_force_eV_per_A": 0.039}, "notes_on_the_results": {"warnings": ["The joined cell has rearranged, moving an atom of Li in LiZnP by 1.4 Å, and another search could end elsewhere."]}, "run_times": ["structure search with the learned potential PET-MAD and D3 (60 atoms): 144 s on 16 vCPUs (Intel Xeon).", "r²SCAN+rVV10 potentials and edges of a bulk crystal in our DFT code, 2 runs (3 atoms): 5 to 8 s each on 16 vCPUs (AMD EPYC, Intel Xeon).", "HSE06 band edges of a bulk crystal in our DFT code, 2 runs (3 atoms): 6 to 9 s each on 16 vCPUs (AMD EPYC, Intel Xeon).", "r²SCAN+rVV10 relaxation of a slab in our DFT code, 3 runs (27 to 60 atoms): 34 to 305 s each on 16 vCPUs (Intel Xeon).", "r²SCAN+rVV10 single point of a slab in our DFT code, 3 runs (27 to 60 atoms): 19 to 125 s each on 16 vCPUs (Intel Xeon)."]}